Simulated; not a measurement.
{"series": "Ti clusters on monolayer MoSe₂", "what_changes": "the number of atoms", "about": "These values are gathered from the members' own records, and the series may have further members that aren't given here. A pair of members is compared in the methods that have both. The methods disagree on it if two put it in opposite orders, each by more than any stated margin, and it's otherwise too close to tell if one is within that margin. Signs are counted likewise. A percentage is null where the mean size is within the margin. Agreement between methods doesn't show that they're right.", "quantities": [{"quantity": "binding of the last atom, against a lone adatom, in eV", "methods_and_checks": ["Slab DFT in our DFT code, on the lowest flat and heaped clusters that a search with learned potentials and DFT found. Each semilocal method relaxed those, and any hybrid's or VASP's values are single points. A positive binding is a gain. One that breaks or much stretches a bond of the slab counts as reacted, and is used only where no other was found, or where most clusters react. A cluster is heaped if an atom sits on top of others, or stands over 1.2 Å above one and clearly further from the slab, so an upright one counts. Any other is called flat, and can be tilted, puckered or even three-dimensional. Either may be a saddle. This method missed our own marks against measurements. In r²SCAN+rVV10, dimers' binding on metals had a median error of 47% (0.09 eV; always guessing the measured median gives 34%), too strong in 6 of 14, with the right sign in 10 of 11 changes over 0.1 eV. Lone atoms' binding, nearly all on metals, had a median error of 26% (0.53 eV; always guessing the measured median gives 15%), too strong in 21 of 26, with the right sign in 48 of 62 changes over 0.1 eV. Whether the flat cluster of six is the lower gave the observed wetting in 50 of 59 pairs, and wrongly said 'wets' in 9 and 'does not wet' in 0, while guessing that metals alone are wetted gets 50. No nitride, silica or passivated face was among these. The search can miss a form's lowest cluster, and the slab, its mesh or a sheet's cell can be too small. A search of twice the effort from another seed, on 25 random pairs whose surface mostly stays intact, ended over 0.1 eV lower for 8 of 129 structures and as much higher for 1 (by at most 1.2 eV, or 11% of that one's binding against free atoms). It found 6 forms that the first hadn't, and missed 3. With a denser mesh (and a metal one layer thicker) or a wider sheet, the binding per atom of 12 clusters of four against free atoms moved by at most 0.09 eV (2%). Heaped less flat moved by at most 0.11 eV (10% of its mean size), but for one case whose new search missed the lowest heap, by 2.0 eV."], "members": [{"member": "2 atoms", "note": "Its own record lists doubts.", "r²SCAN+rVV10": 0.8, "HSE06+D3(BJ)": 0.69}, {"member": "3 atoms", "note": "A reacted structure lies 3.1 eV lower in r²SCAN+rVV10. Its own record lists doubts.", "r²SCAN+rVV10": 2.25}, {"member": "4 atoms", "note": "A reacted structure lies 5.2 eV lower in r²SCAN+rVV10. Its own record lists doubts.", "r²SCAN+rVV10": 1.05}, {"member": "5 atoms", "note": "A reacted structure lies 3.9 eV lower in r²SCAN+rVV10. Its own record lists doubts.", "r²SCAN+rVV10": 1.5}, {"member": "6 atoms", "note": "A reacted structure lies 3.2 eV lower in r²SCAN+rVV10. Its own record lists doubts.", "r²SCAN+rVV10": 1.58}]}, {"quantity": "energy per atom over the bulk metal, in eV", "methods_and_checks": ["Slab DFT in our DFT code, on the lowest flat and heaped clusters that a search with learned potentials and DFT found. Each semilocal method relaxed those, and any hybrid's or VASP's values are single points. A positive binding is a gain. One that breaks or much stretches a bond of the slab counts as reacted, and is used only where no other was found, or where most clusters react. A cluster is heaped if an atom sits on top of others, or stands over 1.2 Å above one and clearly further from the slab, so an upright one counts. Any other is called flat, and can be tilted, puckered or even three-dimensional. Either may be a saddle. This method missed our own marks against measurements. In r²SCAN+rVV10, dimers' binding on metals had a median error of 47% (0.09 eV; always guessing the measured median gives 34%), too strong in 6 of 14, with the right sign in 10 of 11 changes over 0.1 eV. Lone atoms' binding, nearly all on metals, had a median error of 26% (0.53 eV; always guessing the measured median gives 15%), too strong in 21 of 26, with the right sign in 48 of 62 changes over 0.1 eV. Whether the flat cluster of six is the lower gave the observed wetting in 50 of 59 pairs, and wrongly said 'wets' in 9 and 'does not wet' in 0, while guessing that metals alone are wetted gets 50. No nitride, silica or passivated face was among these. The search can miss a form's lowest cluster, and the slab, its mesh or a sheet's cell can be too small. A search of twice the effort from another seed, on 25 random pairs whose surface mostly stays intact, ended over 0.1 eV lower for 8 of 129 structures and as much higher for 1 (by at most 1.2 eV, or 11% of that one's binding against free atoms). It found 6 forms that the first hadn't, and missed 3. With a denser mesh (and a metal one layer thicker) or a wider sheet, the binding per atom of 12 clusters of four against free atoms moved by at most 0.09 eV (2%). Heaped less flat moved by at most 0.11 eV (10% of its mean size), but for one case whose new search missed the lowest heap, by 2.0 eV."], "members": [{"member": "2 atoms", "note": "Its own record lists doubts.", "r²SCAN+rVV10": 2.51, "PBEsol": 2.64, "rev-vdW-DF2": 2.59}, {"member": "3 atoms", "note": "A reacted structure lies 3.1 eV lower in r²SCAN+rVV10. Its own record lists doubts.", "r²SCAN+rVV10": 1.89, "PBEsol": 1.83, "rev-vdW-DF2": 1.83}, {"member": "4 atoms", "note": "A reacted structure lies 5.2 eV lower in r²SCAN+rVV10. Its own record lists doubts.", "r²SCAN+rVV10": 1.88, "PBEsol": 1.93, "rev-vdW-DF2": 1.86}, {"member": "5 atoms", "note": "A reacted structure lies 3.9 eV lower in r²SCAN+rVV10. Its own record lists doubts.", "r²SCAN+rVV10": 1.79, "PBEsol": 1.85, "rev-vdW-DF2": 1.81}, {"member": "6 atoms", "note": "A reacted structure lies 3.2 eV lower in r²SCAN+rVV10. Its own record lists doubts.", "r²SCAN+rVV10": 1.71, "PBEsol": 1.71, "rev-vdW-DF2": 1.67}], "agreement": {"margin": 0.04, "all methods": {"on_each_member's_sign": {"agree": 5, "disagree": 0}, "on_each_pair's_order": {"agree": 8, "disagree": 0, "too_close_to_tell": 2}}, "PBEsol against r²SCAN+rVV10": {"on_each_member's_sign": {"agree": 5, "disagree": 0}, "on_each_pair's_order": {"agree": 8, "disagree": 0, "too_close_to_tell": 2}, "mean_difference": 0.036, "mean_absolute_difference_as_percent_of_the_mean_size": 3.1, "mean_absolute_difference_in_changes_between_members_as_percent_of_their_mean_size": 25.9}, "rev-vdW-DF2 against r²SCAN+rVV10": {"on_each_member's_sign": {"agree": 5, "disagree": 0}, "on_each_pair's_order": {"agree": 8, "disagree": 0, "too_close_to_tell": 2}, "mean_difference": -0.004, "mean_absolute_difference_as_percent_of_the_mean_size": 2.2, "mean_absolute_difference_in_changes_between_members_as_percent_of_their_mean_size": 20.0}}}, {"quantity": "heaped less flat, for the whole cluster (positive if flat is lower), in eV", "methods_and_checks": ["Slab DFT in our DFT code, on the lowest flat and heaped clusters that a search with learned potentials and DFT found. Each semilocal method relaxed those, and any hybrid's or VASP's values are single points. A positive binding is a gain. One that breaks or much stretches a bond of the slab counts as reacted, and is used only where no other was found, or where most clusters react. A cluster is heaped if an atom sits on top of others, or stands over 1.2 Å above one and clearly further from the slab, so an upright one counts. Any other is called flat, and can be tilted, puckered or even three-dimensional. Either may be a saddle. This method missed our own marks against measurements. In r²SCAN+rVV10, dimers' binding on metals had a median error of 47% (0.09 eV; always guessing the measured median gives 34%), too strong in 6 of 14, with the right sign in 10 of 11 changes over 0.1 eV. Lone atoms' binding, nearly all on metals, had a median error of 26% (0.53 eV; always guessing the measured median gives 15%), too strong in 21 of 26, with the right sign in 48 of 62 changes over 0.1 eV. Whether the flat cluster of six is the lower gave the observed wetting in 50 of 59 pairs, and wrongly said 'wets' in 9 and 'does not wet' in 0, while guessing that metals alone are wetted gets 50. No nitride, silica or passivated face was among these. The search can miss a form's lowest cluster, and the slab, its mesh or a sheet's cell can be too small. A search of twice the effort from another seed, on 25 random pairs whose surface mostly stays intact, ended over 0.1 eV lower for 8 of 129 structures and as much higher for 1 (by at most 1.2 eV, or 11% of that one's binding against free atoms). It found 6 forms that the first hadn't, and missed 3. With a denser mesh (and a metal one layer thicker) or a wider sheet, the binding per atom of 12 clusters of four against free atoms moved by at most 0.09 eV (2%). Heaped less flat moved by at most 0.11 eV (10% of its mean size), but for one case whose new search missed the lowest heap, by 2.0 eV."], "members": [{"member": "3 atoms", "note": "A reacted structure lies 3.1 eV lower in r²SCAN+rVV10. Its own record lists doubts.", "r²SCAN+rVV10": 2.25, "rev-vdW-DF2": 2.3}, {"member": "4 atoms", "note": "A reacted structure lies 5.2 eV lower in r²SCAN+rVV10. Its own record lists doubts.", "r²SCAN+rVV10": -0.24, "PBEsol": -0.18, "rev-vdW-DF2": -0.4, "HSE06+D3(BJ)": 0.07}, {"member": "5 atoms", "note": "A reacted structure lies 3.9 eV lower in r²SCAN+rVV10. Its own record lists doubts.", "r²SCAN+rVV10": -0.41, "PBEsol": 0.0, "rev-vdW-DF2": -0.24}, {"member": "6 atoms", "note": "A reacted structure lies 3.2 eV lower in r²SCAN+rVV10. Its own record lists doubts.", "r²SCAN+rVV10": -0.81, "PBEsol": -1.02, "rev-vdW-DF2": -1.27, "HSE06+D3(BJ)": -0.36}], "agreement": {"margin": 0.05, "all methods": {"on_each_member's_sign": {"agree": 2, "disagree": 1, "too_close_to_tell": 1}, "on_each_pair's_order": {"agree": 5, "disagree": 1}}, "rev-vdW-DF2 against r²SCAN+rVV10": {"on_each_member's_sign": {"agree": 4, "disagree": 0}, "on_each_pair's_order": {"agree": 5, "disagree": 1}, "mean_difference": -0.1, "mean_absolute_difference_as_percent_of_the_mean_size": 22.6, "mean_absolute_difference_in_changes_between_members_as_percent_of_their_mean_size": 22.5}, "PBEsol against r²SCAN+rVV10": {"on_each_member's_sign": {"agree": 2, "disagree": 0, "too_close_to_tell": 1}, "on_each_pair's_order": {"agree": 2, "disagree": 1}, "mean_difference": 0.0867, "mean_absolute_difference_as_percent_of_the_mean_size": 46.6, "mean_absolute_difference_in_changes_between_members_as_percent_of_their_mean_size": 108.8}, "HSE06+D3(BJ) against r²SCAN+rVV10": {"on_each_member's_sign": {"agree": 1, "disagree": 1}, "on_each_pair's_order": {"agree": 1, "disagree": 0}, "mean_difference": 0.38, "mean_absolute_difference_as_percent_of_the_mean_size": 72.4, "mean_absolute_difference_in_changes_between_members_as_percent_of_their_mean_size": 24.6}}}]}